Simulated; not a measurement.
{"material": "P-3m1 SrMg₂N₂(0001) on Fm-3m PbS(100)", "family": "junctions of semiconductors and insulators", "design": {"substrate": "PbS", "film": "SrMg2N2", "fit": 1}, "method": "One abrupt interface between two stoichiometric slabs in vacuum, at 0 K, with the film strained to the substrate. Indices are on the axes of each space group's standard setting. Each crystal was relaxed beforehand in r²SCAN+rVV10 in VASP. The learned potential PET-MAD ranked its faces and endings, and with D3 chose the arrangement, and but for magnetic metals and some other magnets set the film's thinning and inner displacements and each slab's far face, which DFT holds as they are. r²SCAN+rVV10 in our DFT code (PAW, 480 eV, dipole correction) relaxed up to 6 Å on each side of the interface, and the same atoms of each slab alone, for up to three pairs of endings. The values are those of the pair with the highest work of separation less the cost of its two cuts, which is the potential's less what the bare slabs gain in DFT. Band edges are those of the unstrained bulk crystals in HSE06, plus any spin–orbit shift, lined up by the atoms' potentials in each slab's middle, and followed to the interface along any field there. The spin–orbit shifts of PbS are HSE06's own, on that build. They're how far the whole zone's edges move, against the mean potential, when the coupling is turned on. The spin–orbit shifts of SrMg₂N₂ are from r²SCAN in VASP.", "check_against_measurements": {"summary": "The valence offsets were compared with published measurements on 103 pairs, whatever face was measured, and the conduction offsets on 40, many of them derived from measured gaps. They were 0.91 and 0.93 eV off (root mean square). Half of the valence offsets were within 0.38 eV, but 19 missed by over 1 eV, and the worst by 3.9 eV. Sorted afterwards, those with a face that is said to be made neutral by a partly filled plane, or with a warning of a field, did no better than predicting no change, and those with a gap of over 6 eV were about 1.2 eV off. The work and the dipole are unchecked. About a fifth of the library was added after this comparison: most of its magnets, ordered alloys and semimetals, every crystal of over 24 atoms, and those with Pr, Nd or a noble gas.", "properties": {"valence offset": {"bar": "missed, with a mean error in a change of 0.92 eV, against a bar of 0.35 and 1.76 for predicting no change", "least_change_taken_as_resolved": "0.95 eV"}, "conduction offset": {"bar": "missed, with a mean error in a change of 0.70 eV, against a bar of 0.35 and 1.42 for predicting no change", "least_change_taken_as_resolved": "0.95 eV"}}}, "known_limit": "Our DFT code often warns that a k-mesh, which is shifted off Γ, lacks the crystal's symmetry. For 107 bulk crystals with that warning, the HSE06 gaps were within 0.1 eV of VASP's. Its effect on the slabs is untested.", "warnings": ["Nothing tests how far the two crystals would react in time, or whether this interface could be grown. Other faces, endings or oxygen contents can give very different values."], "caution": "Some of these results are doubtful; see the notes after them.", "substrate": {"formula": "PbS", "space_group": "Fm-3m", "lattice_lengths_A": [5.944, 5.944, 5.944], "face": "(100)", "cells_in_the_ending": 1, "outer_planes_before_relaxing": "PbS, PbS at 3.0 Å", "on_the_relaxed_bare_face": "each element's outermost atom lies at a depth of 0.0 Å for Pb and 0.0 Å for S", "hse06_gap_eV": 0.3, "r2scan_rvv10_gap_without_spin_orbit_coupling_eV": 0.59, "spin_orbit_coupling_included": true, "bare_ionisation_energy_eV": 4.4, "bare_electron_affinity_eV": 4.1}, "film": {"formula": "SrMg2N2", "space_group": "P-3m1", "lattice_lengths_A": [3.603, 3.603, 6.334], "face": "(0001)", "cells_in_the_ending": 1, "outer_planes_before_relaxing": "Mg, N at 0.6 Å, Sr at 2.3 Å", "on_the_relaxed_bare_face": "each element's outermost atom lies at a depth of 0.0 Å for Mg, 0.6 Å for N and 2.4 Å for Sr", "note": "The lattice lengths are the unstrained crystal's, and the bare levels the strained film's.", "hse06_gap_eV": 2.95, "r2scan_rvv10_gap_without_spin_orbit_coupling_eV": 2.42, "spin_orbit_coupling_included": true, "bare_ionisation_energy_eV": 3.69, "bare_electron_affinity_eV": 0.74}, "fit": "5 cells of SrMg₂N₂(0001) on 3 of PbS(100), with [1-100] along [001], in 53.0 Å² and 123 atoms; the film is strained by −1.0% and −4.7% in the plane and +1.8% along its normal", "values": {"valence_offset_eV": -0.08, "conduction_offset_eV": 2.56, "work_of_separation_J_per_m2": 0.78, "shortest_distance_across_A": 2.39, "interface_dipole_eV": -0.8, "alignment": "between types I and II, as the two valence edges are nearly level"}, "standard_errors": {}, "definitions": {"valence_offset_eV": "The film's valence edge less the substrate's.", "conduction_offset_eV": "The film's conduction edge less the substrate's.", "work_of_separation_J_per_m2": "The energy to part the interface into two relaxed slabs, with the film still strained.", "shortest_distance_across_A": "The shortest distance between an atom of the substrate and one of the film.", "interface_dipole_eV": "How far joining raises the film's levels against the substrate's, from where a common vacuum level puts them."}, "search": ["the learned potential PET-MAD, with D3's dispersion, relaxed 32 placings, and has a work of separation of 0.89 J/m² for this one", "PbS ends, before relaxing and in one cell of its face, in PbS, PbS at 3.0 Å", "SrMg₂N₂ ends, before relaxing and in one cell of its face, in Mg, N at 0.6 Å, Sr at 2.3 Å"], "other_endings": [], "bonding": "shortest distance across 2.39 Å (N–Pb, the film's atom first); contacts within 1.17 times their covalent radii and 0.7 Å of both atoms' shortest: N–Pb 1.9 per nm² at 2.39 Å, Mg–S 5.7 per nm² at 2.59–2.73 Å, Mg–Pb 3.8 per nm² at 3.08 Å", "structure": {"cell_A": [[4.203, 4.203, 0.0], [-8.407, 4.203, 0.0], [0.0, 0.0, 56.0]], "symbols": "Pb S Pb S Pb S Pb S Pb S Pb S Pb S Pb S Pb S Pb S Pb S Pb S Pb S Pb S Pb S Pb S Pb S Pb S Pb S Pb S Pb S Pb S Pb S Pb S Mg N Sr N Mg Mg N Sr N Mg Mg N Sr N Mg Mg N Sr N Mg Mg N Sr N Mg Mg N Sr N Mg Mg N Sr N Mg Mg N Sr N Mg Mg N Sr N Mg Mg N Sr N Mg Mg N Sr N Mg Mg N Sr N Mg Mg N Sr N Mg Mg N Sr N Mg Mg N Sr N Mg", "substrate_atoms": 48, "positions_from_the_learned_potential_A": [[-2.1, 6.31, 7.42], [-4.2, 4.21, 7.46], [-4.2, 4.2, 10.24], [-2.1, 6.3, 10.19], [-2.1, 6.3, 13.35], [-4.2, 4.2, 13.35], [-4.2, 4.2, 16.32], [-2.1, 6.3, 16.32], [-2.1, 6.3, 19.29], [-4.2, 4.2, 19.29], [-4.2, 4.2, 22.26], [-2.1, 6.3, 22.26], [-2.02, 6.25, 25.28], [-4.18, 4.22, 25.36], [-4.17, 4.07, 28.08], [-1.96, 6.43, 28.27], [-6.3, 6.31, 7.42], [0.01, 0.01, 7.46], [-4.2, 8.4, 10.24], [-6.3, 6.3, 10.19], [2.1, 2.1, 13.35], [0.0, 0.0, 13.35], [-0.0, 0.0, 16.32], [2.1, 2.1, 16.32], [2.1, 2.1, 19.29], [-0.0, 0.0, 19.29], [-0.0, 0.0, 22.26], [-6.3, 6.3, 22.26], [2.05, 2.18, 25.28], [-8.37, 4.21, 25.36], [4.09, 4.21, 28.08], [-6.17, 6.42, 28.27], [-2.1, 2.1, 7.42], [0.01, 4.21, 7.46], [0.0, 4.2, 10.24], [-2.1, 2.1, 10.19], [-2.1, 2.1, 13.35], [-0.0, 4.2, 13.35], [-0.0, 4.2, 16.32], [-2.1, 2.1, 16.32], [-2.1, 2.1, 19.29], [-0.0, 4.2, 19.29], [-0.0, 4.2, 22.26], [-2.1, 2.1, 22.26], [-2.1, 2.09, 25.2], [0.0, 4.19, 25.16], [-0.13, 4.04, 28.49], [-2.19, 1.98, 28.16], [-6.25, 5.48, 48.58], [-4.3, 4.91, 47.98], [-5.69, 3.52, 46.19], [-6.24, 5.49, 44.37], [-4.3, 4.91, 43.81], [-6.23, 5.5, 42.11], [-4.29, 4.92, 41.55], [-5.69, 3.53, 39.74], [-6.24, 5.49, 37.93], [-4.3, 4.91, 37.37], [-6.23, 5.51, 35.67], [-4.27, 4.92, 35.14], [-5.65, 3.53, 33.36], [-6.22, 5.49, 31.71], [-4.29, 4.99, 31.02], [-0.36, 3.8, 48.58], [1.59, 3.23, 47.98], [0.2, 1.84, 46.19], [-0.36, 3.81, 44.37], [1.59, 3.23, 43.81], [-0.35, 3.82, 42.11], [1.59, 3.24, 41.55], [0.2, 1.84, 39.74], [-0.36, 3.81, 37.93], [1.59, 3.23, 37.37], [-0.34, 3.83, 35.65], [1.59, 3.25, 35.11], [0.22, 1.85, 33.28], [-0.3, 3.87, 30.88], [1.79, 3.12, 30.76], [3.0, 4.64, 48.58], [-7.66, 4.07, 47.98], [-4.85, 6.88, 46.19], [3.01, 4.65, 44.37], [-7.66, 4.07, 43.81], [3.01, 4.66, 42.11], [-7.65, 4.08, 41.55], [-4.85, 6.89, 39.74], [3.01, 4.65, 37.93], [-7.66, 4.07, 37.37], [3.0, 4.67, 35.65], [-7.66, 4.1, 35.14], [-4.84, 6.92, 33.36], [3.03, 4.65, 31.56], [-7.59, 4.08, 31.02], [-2.89, 6.32, 48.58], [-0.93, 5.75, 47.98], [-2.33, 4.36, 46.19], [-2.88, 6.33, 44.37], [-0.93, 5.76, 43.81], [-2.87, 6.34, 42.11], [-0.93, 5.76, 41.55], [-2.32, 4.37, 39.74], [-2.88, 6.33, 37.93], [-0.93, 5.76, 37.37], [-2.87, 6.34, 35.67], [-0.92, 5.75, 35.11], [-2.31, 4.39, 33.29], [-2.89, 6.35, 31.72], [-1.05, 5.96, 30.76], [-3.73, 2.96, 48.58], [-1.77, 2.39, 47.98], [1.04, 5.2, 46.19], [-3.72, 2.97, 44.37], [-1.77, 2.39, 43.81], [-3.71, 2.98, 42.11], [-1.77, 2.4, 41.55], [1.04, 5.21, 39.74], [-3.72, 2.97, 37.93], [-1.77, 2.39, 37.37], [-3.7, 2.97, 35.66], [-1.76, 2.4, 35.06], [1.05, 5.21, 33.16], [-3.72, 3.0, 31.56], [-1.84, 2.34, 30.7]], "relaxed_positions_A": [[-2.1, 6.31, 7.42], [-4.2, 4.21, 7.46], [-4.2, 4.2, 10.24], [-2.1, 6.3, 10.19], [-2.1, 6.3, 13.35], [-4.2, 4.2, 13.35], [-4.2, 4.2, 16.32], [-2.1, 6.3, 16.32], [-2.1, 6.3, 19.29], [-4.2, 4.2, 19.29], [-4.2, 4.2, 22.26], [-2.1, 6.3, 22.26], [-2.02, 6.24, 25.31], [-4.18, 4.21, 25.33], [-4.19, 4.06, 28.1], [-1.98, 6.41, 28.25], [-6.3, 6.31, 7.42], [0.01, 0.01, 7.46], [-4.2, 8.4, 10.24], [-6.3, 6.3, 10.19], [2.1, 2.1, 13.35], [0.0, 0.0, 13.35], [0.0, 0.0, 16.32], [2.1, 2.1, 16.32], [2.1, 2.1, 19.29], [0.0, 0.0, 19.29], [0.0, 0.0, 22.26], [-6.3, 6.3, 22.26], [2.05, 2.17, 25.3], [-8.39, 4.21, 25.33], [4.07, 4.21, 28.1], [-6.19, 6.41, 28.25], [-2.1, 2.1, 7.42], [0.01, 4.21, 7.46], [0.0, 4.2, 10.24], [-2.1, 2.1, 10.19], [-2.1, 2.1, 13.35], [0.0, 4.2, 13.35], [0.0, 4.2, 16.32], [-2.1, 2.1, 16.32], [-2.1, 2.1, 19.29], [0.0, 4.2, 19.29], [0.0, 4.2, 22.26], [-2.1, 2.1, 22.26], [-2.11, 2.09, 25.22], [0.0, 4.2, 25.14], [-0.13, 4.05, 28.52], [-2.17, 2.02, 28.15], [-6.25, 5.48, 48.6], [-4.3, 4.91, 47.99], [-5.69, 3.52, 46.2], [-6.25, 5.49, 44.39], [-4.3, 4.91, 43.83], [-6.24, 5.5, 42.13], [-4.3, 4.92, 41.56], [-5.69, 3.52, 39.75], [-6.25, 5.49, 37.95], [-4.3, 4.91, 37.38], [-6.24, 5.5, 35.69], [-4.28, 4.91, 35.14], [-5.67, 3.52, 33.37], [-6.23, 5.48, 31.72], [-4.3, 4.99, 31.03], [-0.37, 3.8, 48.6], [1.58, 3.23, 47.99], [0.19, 1.83, 46.2], [-0.36, 3.81, 44.39], [1.58, 3.23, 43.83], [-0.36, 3.82, 42.13], [1.59, 3.24, 41.56], [0.19, 1.84, 39.75], [-0.36, 3.81, 37.95], [1.58, 3.23, 37.38], [-0.35, 3.82, 35.67], [1.58, 3.24, 35.11], [0.21, 1.84, 33.31], [-0.31, 3.87, 30.89], [1.78, 3.11, 30.78], [2.99, 4.64, 48.6], [-7.67, 4.07, 47.99], [-4.85, 6.88, 46.2], [3.0, 4.65, 44.39], [-7.67, 4.07, 43.83], [3.01, 4.66, 42.13], [-7.66, 4.08, 41.56], [-4.85, 6.89, 39.75], [3.0, 4.65, 37.95], [-7.67, 4.07, 37.38], [2.99, 4.67, 35.67], [-7.66, 4.09, 35.14], [-4.85, 6.91, 33.37], [3.03, 4.65, 31.54], [-7.59, 4.07, 31.03], [-2.89, 6.32, 48.6], [-0.94, 5.75, 47.99], [-2.33, 4.36, 46.2], [-2.88, 6.33, 44.39], [-0.94, 5.75, 43.83], [-2.88, 6.34, 42.13], [-0.93, 5.76, 41.56], [-2.33, 4.36, 39.75], [-2.88, 6.33, 37.95], [-0.94, 5.75, 37.38], [-2.88, 6.34, 35.69], [-0.93, 5.75, 35.11], [-2.33, 4.39, 33.31], [-2.9, 6.35, 31.72], [-1.06, 5.95, 30.78], [-3.73, 2.96, 48.6], [-1.78, 2.39, 47.99], [1.03, 5.2, 46.2], [-3.72, 2.97, 44.39], [-1.78, 2.39, 43.83], [-3.72, 2.97, 42.13], [-1.78, 2.4, 41.56], [1.03, 5.2, 39.75], [-3.72, 2.97, 37.95], [-1.78, 2.39, 37.38], [-3.71, 2.96, 35.67], [-1.77, 2.4, 35.06], [1.05, 5.22, 33.18], [-3.73, 3.0, 31.55], [-1.84, 2.34, 30.7]], "largest_force_eV_per_A": 0.009}, "notes_on_the_results": {"warnings": ["Spin–orbit coupling may close or invert PbS's gap, so its edges may be out by a few tenths of an eV.", "The comparison with measurements had no search of the whole zone, and took every spin–orbit shift from r²SCAN, so it doesn't test how the edges of PbS are found here."]}, "run_times": ["structure search with the learned potential PET-MAD and D3 (123 atoms): 123 s on 16 vCPUs (Intel Xeon).", "r²SCAN+rVV10 potentials and edges of a bulk crystal in our DFT code, 2 runs (2 to 5 atoms): 5 to 6 s each on 16 vCPUs (AMD EPYC).", "HSE06 band edges of a bulk crystal in our DFT code, 2 runs (2 to 5 atoms): 8 to 9 s each on 16 vCPUs (AMD EPYC, Intel Xeon).", "r²SCAN+rVV10 relaxation of a slab in our DFT code, 3 runs (48 to 123 atoms): 34 to 1,179 s each on 16 vCPUs (AMD EPYC, Intel Xeon).", "r²SCAN+rVV10 single point of a slab in our DFT code, 3 runs (48 to 123 atoms): 38 to 308 s each on 16 vCPUs (AMD EPYC, Intel Xeon).", "HSE06 band edges of PbS, at listed points and over the zone, in our DFT code (2 atoms): 9 s on 16 vCPUs (AMD EPYC).", "HSE06 band edges of PbS over the zone, without and with spin–orbit coupling, each started from r²SCAN, in our DFT code (2 atoms): 54 s on 16 vCPUs (Intel Xeon).", "HSE06 band edges of SrMg₂N₂, at listed points and over the zone, in our DFT code (5 atoms): 11 s on 16 vCPUs (AMD EPYC)."]}